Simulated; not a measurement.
{"material": "P-3m1 Ta₂C(0001) on P-6m2 GaSe(0001)", "family": "metals on semiconductors and insulators", "design": {"substrate": "GaSe", "film": "Ta2C", "fit": 1}, "method": "One abrupt interface between two stoichiometric slabs in vacuum, at 0 K, with the film strained to the substrate. Indices are on the axes of each space group's standard setting. Each crystal was relaxed beforehand in r²SCAN+rVV10 in VASP. The learned potential PET-MAD ranked its faces and endings, and with D3 chose the arrangement, and but for magnetic metals and some other magnets set the film's thinning and inner displacements and each slab's far face, which DFT holds as they are. r²SCAN+rVV10 in our DFT code (PAW, 480 eV, dipole correction) relaxed up to 6 Å on each side of the interface, and the same atoms of each slab alone, for up to three pairs of endings. The values are those of the pair with the highest work of separation less the cost of its two cuts, which is the potential's less what the bare slabs gain in DFT. Band edges are those of the unstrained bulk crystals in HSE06, plus any spin–orbit shift from r²SCAN in VASP, lined up by the atoms' potentials in each slab's middle, and followed to the interface along any field there.", "check_against_measurements": {"summary": "The barriers were compared with published measurements on 249 pairs, whatever face was measured and with a pair's two barriers related by its measured gap, and were 0.45 eV off for electrons and 0.53 for holes (root mean square), with the largest misses on wide gaps. Their differences between two substrates under one metal beat predicting none, though for electrons only narrowly without the gaps of over 5 eV, but those between two metals on one substrate didn't: they were 0.44 eV off against 0.38, though 70% of those measured at 0.2 eV or more had the right sign. The works were compared with those of 62 pairs, mostly from liquid drops on ceramics or glass and then raised by 28% (the median by which the solid metals' calculated surface energies exceed their liquids' measured surface tensions), and were 0.76 J/m² too high on average, most of all on nitrides, SiC and diamond, and their differences were worse than predicting none (1.04 against 0.54 J/m²). The dipole is unchecked. Where two metals' barriers were calculated to differ by 0.65 eV or more, the measured difference was typically a third of that, so a ranking of metals is the calculation's, and may not hold in real contacts. The 25 electron barriers that were calculated at 0.6 eV or less, with 1.5 eV or more for holes, were 0.5 eV too low on average. About a fifth of the library was added after this comparison: most of its magnets, ordered alloys and semimetals, every crystal of over 24 atoms, and those with Pr, Nd or a noble gas. Eleven electron barriers with those metals, seven of them Cr's, were then 0.77 eV off, or 0.43 without Cr on BN, which was 2.2 eV too low. Three more were stopped unfinished.", "properties": {"electron barrier": {"bar": "missed, with an error in a change of substrate of 0.63 eV, against a bar of 0.40 and 1.31 for predicting no change", "least_change_taken_as_resolved": "0.65 eV"}, "hole barrier": {"bar": "missed, with an error in a change of substrate of 0.80 eV, against a bar of 0.40 and 1.71 for predicting no change", "least_change_taken_as_resolved": "0.8 eV"}}, "failed": {"a barrier's change between two metals on one substrate": "an error of 0.44 eV, against a bar of 0.40 and 0.38 for predicting no change", "work of separation": "an error in a change of 1.04 J/m², against a bar of 0.45 and 0.54 for predicting no change"}}, "known_limit": "Against measurements of liquid metals on crystals with a gap, this method's works of separation did worse than predicting no change. They are those of ideal, clean faces, and can be many times the measured ones, above all on diamond, SiC and nitrides.", "warnings": ["Nothing tests how far the two crystals would react in time, or whether this interface could be grown. Other faces, endings or oxygen contents can give very different values."], "caution": "Some of these results are doubtful; see the notes after them.", "substrate": {"formula": "GaSe", "space_group": "P-6m2", "lattice_lengths_A": [3.76, 3.76, 16.028], "face": "(0001)", "cells_in_the_ending": 1, "outer_planes_before_relaxing": "Se, Ga at 1.2 Å", "on_the_relaxed_bare_face": "each element's outermost atom lies at a depth of 0.0 Å for Se and 1.2 Å for Ga", "hse06_gap_eV": 1.78, "r2scan_rvv10_gap_without_spin_orbit_coupling_eV": 1.39, "spin_orbit_coupling_included": true, "bare_ionisation_energy_eV": 5.43, "bare_electron_affinity_eV": 3.65}, "film": {"formula": "Ta2C", "space_group": "P-3m1", "lattice_lengths_A": [3.103, 3.103, 4.935], "face": "(0001)", "cells_in_the_ending": 1, "outer_planes_before_relaxing": "Ta, C at 1.3 Å, Ta at 2.5 Å", "on_the_relaxed_bare_face": "each element's outermost atom lies at a depth of 0.0 Å for Ta and 1.1 Å for C", "note": "The lattice lengths are the unstrained crystal's, and the bare levels the strained film's.", "bare_work_function_eV": 5.09}, "fit": "4 cells of Ta₂C(0001) on 3 of GaSe(0001), with [2-1-10] along [1-100], in 36.7 Å² and 84 atoms; the film is strained by +5.0% and +5.0% in the plane and −2.8% along its normal", "values": {"electron_barrier_eV": 1.44, "hole_barrier_eV": 0.34, "work_of_separation_J_per_m2": 1.79, "shortest_distance_across_A": 2.57, "interface_dipole_eV": -0.0}, "standard_errors": {"electron_barrier_eV": 0.07, "hole_barrier_eV": 0.07, "interface_dipole_eV": 0.06}, "definitions": {"electron_barrier_eV": "The substrate's conduction edge less the Fermi level.", "hole_barrier_eV": "The Fermi level less the substrate's valence edge.", "work_of_separation_J_per_m2": "The energy to part the interface into two relaxed slabs, with the film still strained.", "shortest_distance_across_A": "The shortest distance between an atom of the substrate and one of the film.", "interface_dipole_eV": "How far joining raises the film's levels against the substrate's, from where a common vacuum level puts them.", "standard_errors": "Rough allowances for tied endings, a field in a slab, charge in r²SCAN's bands or a semimetal's gap on the k-mesh. They aren't statistical, and leave out the method's own error."}, "search": ["the learned potential PET-MAD, with D3's dispersion, relaxed 32 placings of 2 pairs of endings, and has a work of separation of 1.88 J/m² for this one", "GaSe ends, before relaxing and in one cell of its face, in Se, Ga at 1.2 Å", "Ta₂C ends, before relaxing and in one cell of its face, in Ta, C at 1.3 Å, Ta at 2.5 Å"], "other_endings": ["in the same DFT with GaSe ending in another arrangement of the same planes, which ranks 0.01 J/m² behind: electron barrier 1.59 eV, hole barrier 0.20 eV, dipole −0.13 eV and work of separation 1.78 J/m², with a bare ionisation energy of 5.41 eV for GaSe and Ta–Se nearest across (its joined cell's furthest atom, of Se, moved 1.50 Å; less sure, for charge in r²SCAN's own bands, a rearranged joined cell and the start of a reaction or of mixing)", "another pair of endings ties with the first, in this ranking or in the potential's alone, so its values could have come first"], "bonding": "shortest distance across 2.57 Å (Ta–Se, the film's atom first); contacts within 1.17 times their covalent radii and 0.7 Å of both atoms' shortest: Ta–Se 19.1 per nm² at 2.57–2.70 Å", "structure": {"cell_A": [[0.0, 6.512, 0.0], [-5.64, -3.256, 0.0], [0.0, 0.0, 57.6]], "symbols": "Se Ga Ga Se Se Ga Ga Se Se Ga Ga Se Se Ga Ga Se Se Ga Ga Se Se Ga Ga Se Se Ga Ga Se Se Ga Ga Se Se Ga Ga Se Se Ga Ga Se Se Ga Ga Se Se Ga Ga Se Ta C Ta Ta C Ta Ta C Ta Ta C Ta Ta C Ta Ta C Ta Ta C Ta Ta C Ta Ta C Ta Ta C Ta Ta C Ta Ta C Ta", "substrate_atoms": 48, "positions_from_the_learned_potential_A": [[-1.88, 1.09, 7.05], [-3.76, 0.0, 8.21], [-3.76, -0.0, 10.65], [-1.88, 1.09, 11.81], [-3.76, -0.0, 15.08], [-3.76, 2.17, 16.23], [-3.76, 2.17, 18.67], [-3.76, -0.0, 19.82], [-1.88, 1.09, 23.09], [-3.76, -0.0, 24.25], [-3.76, -0.0, 26.68], [-1.88, 1.09, 27.84], [-3.76, -0.0, 31.1], [-3.75, 2.17, 32.22], [-4.33, 1.86, 34.54], [-2.34, 1.9, 35.99], [-3.76, -2.17, 7.05], [-0.0, 0.0, 8.21], [-5.64, 3.26, 10.65], [-3.76, -2.17, 11.81], [0.0, 0.0, 15.08], [0.0, 2.17, 16.23], [0.0, 2.17, 18.67], [0.0, 0.0, 19.82], [-3.76, -2.17, 23.09], [0.0, 0.0, 24.25], [0.0, 0.0, 26.68], [-3.76, -2.17, 27.84], [0.0, 0.0, 31.1], [-0.02, 2.13, 32.27], [-5.61, -0.39, 34.73], [-4.5, -1.38, 36.83], [-0.0, 4.34, 7.05], [-1.88, 3.26, 8.21], [-1.88, 3.26, 10.65], [0.0, 4.34, 11.81], [-1.88, 3.26, 15.08], [-1.88, 5.43, 16.23], [-1.88, 5.43, 18.67], [-1.88, 3.26, 19.82], [0.0, 4.34, 23.09], [-1.88, 3.26, 24.25], [-1.88, 3.26, 26.68], [0.0, 4.34, 27.84], [-1.88, 3.26, 31.1], [-1.9, -1.02, 32.37], [-0.81, 0.08, 34.47], [-0.8, 5.16, 36.85], [-1.68, 3.52, 50.55], [-3.56, 3.53, 49.39], [-2.62, -1.36, 48.24], [-1.68, 3.53, 45.81], [-3.56, 3.53, 44.62], [-2.62, -1.36, 43.43], [-1.69, 3.53, 41.02], [-3.56, 3.51, 39.8], [-2.62, -1.35, 38.7], [-1.68, 0.27, 50.55], [-3.56, 0.27, 49.39], [-2.62, 1.9, 48.24], [-1.68, 0.27, 45.81], [-3.56, 0.27, 44.62], [-2.62, 1.9, 43.43], [-1.68, 0.27, 41.02], [-3.55, 0.29, 39.8], [-2.61, 1.89, 38.66], [-4.5, 1.9, 50.55], [-0.74, 5.15, 49.39], [-5.44, -2.99, 48.24], [-4.5, 1.9, 45.81], [-0.74, 5.16, 44.62], [-5.44, -2.98, 43.43], [-4.5, 1.9, 41.02], [-0.75, 5.16, 39.9], [-5.46, -3.01, 38.68], [-4.5, -1.36, 50.55], [-0.74, 1.9, 49.39], [-5.44, 0.27, 48.24], [-4.5, -1.36, 45.81], [-0.74, 1.9, 44.62], [-5.44, 0.27, 43.43], [-4.51, -1.36, 41.03], [-0.76, 1.9, 39.8], [-5.45, 0.29, 38.69]], "relaxed_positions_A": [[-1.88, 1.09, 7.05], [-3.76, 0.0, 8.21], [-3.76, -0.0, 10.65], [-1.88, 1.09, 11.81], [-3.76, 0.0, 15.08], [-3.76, 2.17, 16.23], [-3.76, 2.17, 18.67], [-3.76, 0.0, 19.82], [-1.88, 1.09, 23.09], [-3.76, 0.0, 24.25], [-3.76, 0.0, 26.68], [-1.88, 1.09, 27.84], [-3.76, 0.0, 31.1], [-3.73, 2.17, 32.22], [-4.32, 1.98, 34.54], [-2.27, 1.9, 35.93], [-3.76, -2.17, 7.05], [-0.0, 0.0, 8.21], [-5.64, 3.26, 10.65], [-3.76, -2.17, 11.81], [0.0, 0.0, 15.08], [0.0, 2.17, 16.23], [0.0, 2.17, 18.67], [0.0, 0.0, 19.82], [-3.76, -2.17, 23.09], [0.0, 0.0, 24.25], [0.0, 0.0, 26.68], [-3.76, -2.17, 27.84], [0.0, 0.0, 31.1], [-0.02, 2.13, 32.28], [-5.67, -0.28, 34.7], [-4.51, -1.38, 36.85], [-0.0, 4.34, 7.05], [-1.88, 3.26, 8.21], [-1.88, 3.26, 10.65], [0.0, 4.34, 11.81], [-1.88, 3.26, 15.08], [-1.88, 5.43, 16.23], [-1.88, 5.43, 18.67], [-1.88, 3.26, 19.82], [0.0, 4.34, 23.09], [-1.88, 3.26, 24.25], [-1.88, 3.26, 26.68], [0.0, 4.34, 27.84], [-1.88, 3.26, 31.1], [-1.9, -1.05, 32.35], [-0.9, -0.07, 34.52], [-0.85, 5.15, 36.88], [-1.7, 3.51, 50.56], [-3.59, 3.52, 49.4], [-2.64, -1.37, 48.25], [-1.7, 3.52, 45.82], [-3.58, 3.52, 44.63], [-2.64, -1.37, 43.44], [-1.71, 3.51, 41.01], [-3.57, 3.48, 39.81], [-2.65, -1.37, 38.71], [-1.7, 0.26, 50.56], [-3.59, 0.26, 49.4], [-2.64, 1.89, 48.25], [-1.7, 0.26, 45.82], [-3.58, 0.26, 44.63], [-2.64, 1.89, 43.44], [-1.71, 0.27, 41.01], [-3.57, 0.3, 39.81], [-2.62, 1.89, 38.6], [-4.52, 1.89, 50.56], [-0.77, 5.14, 49.4], [-5.46, -3.0, 48.25], [-4.52, 1.89, 45.82], [-0.76, 5.15, 44.63], [-5.46, -2.99, 43.44], [-4.51, 1.89, 41.01], [-0.77, 5.15, 39.92], [-5.47, -3.02, 38.69], [-4.52, -1.37, 50.56], [-0.77, 1.89, 49.4], [-5.46, 0.26, 48.25], [-4.52, -1.37, 45.82], [-0.76, 1.89, 44.63], [-5.46, 0.26, 43.44], [-4.53, -1.37, 41.0], [-0.79, 1.89, 39.8], [-5.47, 0.29, 38.69]], "largest_force_eV_per_A": 0.041}, "notes_on_the_results": {"warnings": ["The joined cell has rearranged, moving an atom of Se in GaSe by 2.4 Å, and another search could end elsewhere.", "The crystals have begun to react or mix, and the values include that. These atoms have lost at least half of their shortest bonds to their own crystal, and are bonded to the other: 1 Se of GaSe (from Ga to Ta)."]}, "run_times": ["structure search with the learned potential PET-MAD and D3 (84 atoms): 158 s on 16 vCPUs (AMD EPYC).", "r²SCAN+rVV10 potentials and edges of a bulk crystal in our DFT code (8 atoms): 5 s on 16 vCPUs (AMD EPYC).", "HSE06 band edges of a bulk crystal in our DFT code (8 atoms): 9 s on 16 vCPUs (AMD EPYC).", "r²SCAN+rVV10 relaxation of a slab in our DFT code, 5 runs (36 to 84 atoms): 53 to 449 s each on 16 vCPUs (AMD EPYC).", "r²SCAN+rVV10 single point of a slab in our DFT code, 5 runs (36 to 84 atoms): 43 to 365 s each on 16 vCPUs (AMD EPYC, Intel Xeon)."]}